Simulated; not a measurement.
{"formula": "Na4CdTeO6", "space_group": "C2", "property": "effective masses", "method": {"name": "r²SCAN without spin–orbit coupling or phonons, as the bare bands' conductivity masses, averaged over each edge's carriers at 300 K", "program": "The DFT code and BoltzTraP2 26.3.1", "known_error": "We have no test on bands as narrow as its holes', whose masses depend strongly on the functional, and whose real carriers often hop as small polarons, while in our tests the electrons' masses of 12 semiconductors were 8% off HSE06's."}, "notes": ["A carrier's mass is the harmonic mean over directions.", "The distance to the next band is the least at one k-point, among the states within 0.1 eV of the edge.", "Coordinates of k are in the reciprocal axes of the conventional cell.", "The remaining notes are on the crystal's structure and ground state.", "The gap in r²SCAN is typically 20 to 30% too narrow, by our tests."], "values": {"electron_mass_mₑ": 0.39, "electron_masses_by_direction_mₑ": {"at 3° from c": 0.41, "across that direction": 0.38}, "electron_density_of_states_mass_mₑ": 0.38, "effective_density_of_conduction_states_at_300_K_per_cm3": 6e+18, "conduction_bottom_at": "Γ", "distance_to_the_next_conduction_band_eV": 3.59, "hole_mass_mₑ": 10, "hole_masses_by_direction_mₑ": {"along b": 9.3, "at 2° from [101]": 9.5, "at 2° from [10−1]": 13}, "hole_density_of_states_mass_mₑ": 18, "effective_density_of_valence_states_at_300_K_per_cm3": 1.9e+21, "valence_top_at": "near k = (0.56, 0, −0.56)", "distance_to_the_next_valence_band_eV": 0.01}, "structure": {"cell": {"a": 5.687, "b": 9.76, "c": 5.693, "beta": 110.36}, "sites": [["Na", "2a", 0, 0, 0], ["Na", "2a", 0, 0.3248, 0], ["Na", "2a", 0, 0.664, 0], ["Na", "2b", 0, 0.1632, 0.5], ["Cd", "2b", 0, 0.8305, 0.5], ["Te", "2b", 0, 0.496, 0.5], ["O", "4c", 0.2079, 0.6402, 0.715], ["O", "4c", 0.2105, 0.4934, 0.294], ["O", "4c", 0.2177, 0.3562, 0.7159]], "relaxed_in": "r²SCAN", "starting_structure": "a guess, made by putting other elements into another crystal's structure, and relaxing or resizing it with learned potentials"}, "ground_state": {"method": "r²SCAN", "program": "dft", "energy_above_hull_meV_per_atom": 0, "magnetic_order": "none"}, "run_times": {"this_property": ["r²SCAN single point with band energies, 2 runs (12 atoms, 4×4×4 k-mesh): 8 s (bands at 1 k-point) and 14 s (bands at 109 k-points) on 4 vCPUs (AMD EPYC).", "r²SCAN single point with band energies, 4 runs (12 atoms, 4×4×4 k-mesh): from 11 s (bands at 141 k-points) to 26 s (bands at 320 k-points) on 16 vCPUs (Intel Xeon), summing to 69 s.", "BoltzTraP2, band interpolation and Boltzmann transport (12 atoms, 4 bands, 508 irreducible k-points): 7 s on 4 vCPUs (AMD EPYC).", "Together these used 20 vCPU-minutes."]}}